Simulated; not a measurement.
{"series": "Wet etching by OH⁻ with N(CH₃)₄⁺, with 3 further water molecules: Si–SiH₃, with F or SiH₃ on the centre", "what_changes": "the number of SiH₃ groups on the centre", "about": "These values are gathered from the members' own records, and the series may have further members that aren't given here. A pair of members is compared in the methods that have both. The methods disagree on it if two put it in opposite orders, each by more than any stated margin, and it's otherwise too close to tell if one is within that margin. Signs are counted likewise. A percentage is null where the mean size is within the margin. Agreement between methods doesn't show that they're right.", "quantities": [{"quantity": "the free-energy barrier at 25 °C, in kJ/mol, as the largest rise from the separate reactants, their complex or an intermediate", "methods_and_checks": ["Each cluster is a free molecule, whose name gives the bond that breaks after a dash, or as atoms 1 and 2 of its SMILES, and one step's rate isn't a film's etch rate. The functionals' values are def2-TZVPD single points by PySCF 2.15.1, in SMD water unless another continuum is named, on B3LYP-D4's structures, which a learned potential proposed, and with B3LYP-D4's vibrations. Any CCSD(T) is Psi4 1.11's DLPNO, with MP2's correction to the basis limit and ωB97M-V's solvation. The separate reactants are the cluster alone, and the etchant with its waters, each at 1 mol/L but for water, which is pure. Every method's barrier is along the path whose top is the lowest found by ωB97M-V, though it may start from a minimum beside that path, and every method's highest free energy is on that same path, which needn't be the lowest by the other methods. These calculations missed their check against measurements. ωB97M-V's barriers are 13 kJ/mol (17%) off on average for molecules in water, and order 49 of 53 clearly different pairs rightly, but its differences are about as far off as the measured ones are large. Against films' etch rates it's 27 kJ/mol (30%) off for Si, Ge and their compounds, and 44 (54%) too low for metals' oxides. It orders only 24 of 35 clear pairs of films rightly, and wrongly makes nitride faster than silica in dilute HF, and Ge slower than Si in H₂O₂.", "Water's own path also runs in such a bath, so a barrier above water's doesn't mean that this etchant slows the step.", "The etchant's parts start together, and the cost of bringing them together from a dilute bath is left out."], "members": [{"member": "SiF₃–SiH₃", "note": "Associative. Its zero leaves out the coming together of C₄H₁₂N⁺ and OH⁻ from a dilute bath, whose free energy is +6 kJ/mol by ωB97M-V at 1 mol/L, from three waters round each.", "ωB97M-V": 75.7, "PBE0-D3(BJ)": 75.5, "r²SCAN-D4": 72.2, "LC-ωPBE-D3(BJ)": 94.0, "ωB97M-V in C-PCM": 76.7}, {"member": "Si(SiH₃)F₂–SiH₃", "note": "Associative. Its zero leaves out the coming together of C₄H₁₂N⁺ and OH⁻ from a dilute bath, whose free energy is +6 kJ/mol by ωB97M-V at 1 mol/L, from three waters round each.", "ωB97M-V": 41.2, "PBE0-D3(BJ)": 42.1, "r²SCAN-D4": 43.8, "LC-ωPBE-D3(BJ)": 56.3, "ωB97M-V in C-PCM": 36.4}, {"member": "Si(SiH₃)₂F–SiH₃", "note": "Associative. Its zero leaves out the coming together of C₄H₁₂N⁺ and OH⁻ from a dilute bath, whose free energy is +6 kJ/mol by ωB97M-V at 1 mol/L, from three waters round each. Its record lists a doubt.", "ωB97M-V": 25.6, "PBE0-D3(BJ)": 25.7, "r²SCAN-D4": 24.2, "LC-ωPBE-D3(BJ)": 40.8, "ωB97M-V in C-PCM": 19.1}, {"member": "Si(SiH₃)₃–SiH₃", "note": "Associative. Its zero leaves out the coming together of C₄H₁₂N⁺ and OH⁻ from a dilute bath, whose free energy is +6 kJ/mol by ωB97M-V at 1 mol/L, from three waters round each.", "ωB97M-V": 59.4, "PBE0-D3(BJ)": 64.2, "r²SCAN-D4": 65.3, "LC-ωPBE-D3(BJ)": 77.9, "ωB97M-V in C-PCM": 54.9}], "agreement": {"margin": 4.0, "all methods": {"on_each_member's_sign": {"agree": 4, "disagree": 0}, "on_each_pair's_order": {"agree": 6, "disagree": 0}}, "PBE0-D3(BJ) against ωB97M-V": {"on_each_member's_sign": {"agree": 4, "disagree": 0}, "on_each_pair's_order": {"agree": 6, "disagree": 0}, "mean_difference": 1.4, "mean_absolute_difference_as_percent_of_the_mean_size": 3.0, "mean_absolute_difference_in_changes_between_members_as_percent_of_their_mean_size": 9.4}, "r²SCAN-D4 against ωB97M-V": {"on_each_member's_sign": {"agree": 4, "disagree": 0}, "on_each_pair's_order": {"agree": 6, "disagree": 0}, "mean_difference": 0.9, "mean_absolute_difference_as_percent_of_the_mean_size": 6.6, "mean_absolute_difference_in_changes_between_members_as_percent_of_their_mean_size": 19.1}, "LC-ωPBE-D3(BJ) against ωB97M-V": {"on_each_member's_sign": {"agree": 4, "disagree": 0}, "on_each_pair's_order": {"agree": 6, "disagree": 0}, "mean_difference": 16.8, "mean_absolute_difference_as_percent_of_the_mean_size": 33.2, "mean_absolute_difference_in_changes_between_members_as_percent_of_their_mean_size": 7.9}, "ωB97M-V in C-PCM against ωB97M-V": {"on_each_member's_sign": {"agree": 4, "disagree": 0}, "on_each_pair's_order": {"agree": 6, "disagree": 0}, "mean_difference": -3.7, "mean_absolute_difference_as_percent_of_the_mean_size": 8.3, "mean_absolute_difference_in_changes_between_members_as_percent_of_their_mean_size": 13.5}}}, {"quantity": "the path's highest free energy above the separate reactants at 25 °C, in kJ/mol", "methods_and_checks": ["Each cluster is a free molecule, whose name gives the bond that breaks after a dash, or as atoms 1 and 2 of its SMILES, and one step's rate isn't a film's etch rate. The functionals' values are def2-TZVPD single points by PySCF 2.15.1, in SMD water unless another continuum is named, on B3LYP-D4's structures, which a learned potential proposed, and with B3LYP-D4's vibrations. Any CCSD(T) is Psi4 1.11's DLPNO, with MP2's correction to the basis limit and ωB97M-V's solvation. The separate reactants are the cluster alone, and the etchant with its waters, each at 1 mol/L but for water, which is pure. Every method's barrier is along the path whose top is the lowest found by ωB97M-V, though it may start from a minimum beside that path, and every method's highest free energy is on that same path, which needn't be the lowest by the other methods. These calculations missed their check against measurements. ωB97M-V's barriers are 13 kJ/mol (17%) off on average for molecules in water, and order 49 of 53 clearly different pairs rightly, but its differences are about as far off as the measured ones are large. Against films' etch rates it's 27 kJ/mol (30%) off for Si, Ge and their compounds, and 44 (54%) too low for metals' oxides. It orders only 24 of 35 clear pairs of films rightly, and wrongly makes nitride faster than silica in dilute HF, and Ge slower than Si in H₂O₂.", "Water's own path also runs in such a bath, so a barrier above water's doesn't mean that this etchant slows the step.", "The etchant's parts start together, and the cost of bringing them together from a dilute bath is left out."], "members": [{"member": "SiF₃–SiH₃", "ωB97M-V": 33.0, "PBE0-D3(BJ)": 35.0, "r²SCAN-D4": 32.8, "LC-ωPBE-D3(BJ)": 35.9, "ωB97M-V in C-PCM": 34.4}, {"member": "Si(SiH₃)F₂–SiH₃", "ωB97M-V": 20.6, "PBE0-D3(BJ)": 21.3, "r²SCAN-D4": 19.3, "LC-ωPBE-D3(BJ)": 19.3, "ωB97M-V in C-PCM": 22.3}, {"member": "Si(SiH₃)₂F–SiH₃", "ωB97M-V": 14.6, "PBE0-D3(BJ)": 21.0, "r²SCAN-D4": 20.7, "LC-ωPBE-D3(BJ)": 30.8, "ωB97M-V in C-PCM": 15.7}, {"member": "Si(SiH₃)₃–SiH₃", "ωB97M-V": 59.4, "PBE0-D3(BJ)": 64.2, "r²SCAN-D4": 65.3, "LC-ωPBE-D3(BJ)": 77.9, "ωB97M-V in C-PCM": 54.9}], "agreement": {"margin": 4.0, "all methods": {"on_each_member's_sign": {"agree": 4, "disagree": 0}, "on_each_pair's_order": {"agree": 5, "disagree": 1}}, "PBE0-D3(BJ) against ωB97M-V": {"on_each_member's_sign": {"agree": 4, "disagree": 0}, "on_each_pair's_order": {"agree": 5, "disagree": 0, "too_close_to_tell": 1}, "mean_difference": 3.48, "mean_absolute_difference_as_percent_of_the_mean_size": 10.9, "mean_absolute_difference_in_changes_between_members_as_percent_of_their_mean_size": 13.6}, "r²SCAN-D4 against ωB97M-V": {"on_each_member's_sign": {"agree": 4, "disagree": 0}, "on_each_pair's_order": {"agree": 5, "disagree": 0, "too_close_to_tell": 1}, "mean_difference": 2.62, "mean_absolute_difference_as_percent_of_the_mean_size": 10.6, "mean_absolute_difference_in_changes_between_members_as_percent_of_their_mean_size": 19.3}, "LC-ωPBE-D3(BJ) against ωB97M-V": {"on_each_member's_sign": {"agree": 4, "disagree": 0}, "on_each_pair's_order": {"agree": 5, "disagree": 1}, "mean_difference": 9.08, "mean_absolute_difference_as_percent_of_the_mean_size": 30.5, "mean_absolute_difference_in_changes_between_members_as_percent_of_their_mean_size": 49.5}, "ωB97M-V in C-PCM against ωB97M-V": {"on_each_member's_sign": {"agree": 4, "disagree": 0}, "on_each_pair's_order": {"agree": 6, "disagree": 0}, "mean_difference": -0.075, "mean_absolute_difference_as_percent_of_the_mean_size": 6.8, "mean_absolute_difference_in_changes_between_members_as_percent_of_their_mean_size": 12.9}}}]}